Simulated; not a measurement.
{"series": "Grain boundaries in RhAl (CsCl type): symmetric tilt about [-111]", "what_changes": "the tilt angle, which is 0° on (110)", "about": "These values are gathered from the members' own records, and the series may have further members that aren't given here. A pair of members is compared in the methods that have both. The methods disagree on it if two put it in opposite orders, each by more than any stated margin, and it's otherwise too close to tell if one is within that margin. Signs are counted likewise. A percentage is null where the mean size is within the margin. Agreement between methods doesn't show that they're right.", "quantities": [{"quantity": "the boundary's energy, in J/m²", "methods_and_checks": ["DFT at 0 K in the DFT code, on the lowest form that a search with potentials found, but for any that was set aside. r²SCAN relaxed it, and PBEsol and RPBE are single points, scaled to their own bulk volumes. The boundary has the crystal's own composition. The parted faces keep the boundary's repeat, with no larger reconstruction, and may keep part of the boundary. A larger repeat or a further search may find a weaker cut. Our energies of conducting compounds' boundaries have no lab check, as we found no usable measurement."], "members": [{"member": "17.9°, Σ31 (651)[-111] symmetric tilt boundary", "r²SCAN": 1.406, "PBEsol": 1.362, "RPBE": 1.182}, {"member": "21.8°, Σ21 (541)[-111] symmetric tilt boundary", "r²SCAN": 1.472, "PBEsol": 1.42, "RPBE": 1.234}, {"member": "27.8°, Σ13 (431)[-111] symmetric tilt boundary", "r²SCAN": 1.542, "PBEsol": 1.482, "RPBE": 1.285}, {"member": "32.2°, Σ39 (752)[-111] symmetric tilt boundary", "r²SCAN": 1.576, "PBEsol": 1.522, "RPBE": 1.32}, {"member": "38.2°, Σ7 (321)[-111] symmetric tilt boundary", "r²SCAN": 1.341, "PBEsol": 1.293, "RPBE": 1.119}, {"member": "46.8°, Σ19 (532)[-111] symmetric tilt boundary", "r²SCAN": 1.346, "PBEsol": 1.296, "RPBE": 1.13}, {"member": "50.6°, Σ37 (743)[-111] symmetric tilt boundary", "note": "With all its atoms free, the cleaved cell's thin grains or its second boundary changed, and r²SCAN's work of separation was 3.30 J/m². So the half of it around that boundary was held, which can leave the work a few per cent high. The grains are distorted even in their middles (an atom's neighbours lie up to 0.17 Å from their places), so the two boundaries interact. ", "r²SCAN": 1.273, "PBEsol": 1.222, "RPBE": 1.07}, {"member": "60.0°, Σ3 (112)[1-10] symmetric tilt boundary", "r²SCAN": 0.646, "PBEsol": 0.606, "RPBE": 0.536}], "agreement": {"margin": 0.02, "all methods": {"on_each_member's_sign": {"agree": 8, "disagree": 0}, "on_each_pair's_order": {"agree": 27, "disagree": 0, "too_close_to_tell": 1}}, "PBEsol against r²SCAN": {"on_each_member's_sign": {"agree": 8, "disagree": 0}, "on_each_pair's_order": {"agree": 27, "disagree": 0, "too_close_to_tell": 1}, "mean_difference": -0.0499, "mean_absolute_difference_as_percent_of_the_mean_size": 3.8, "mean_absolute_difference_in_changes_between_members_as_percent_of_their_mean_size": 2.4}, "RPBE against r²SCAN": {"on_each_member's_sign": {"agree": 8, "disagree": 0}, "on_each_pair's_order": {"agree": 27, "disagree": 0, "too_close_to_tell": 1}, "mean_difference": -0.216, "mean_absolute_difference_as_percent_of_the_mean_size": 16.3, "mean_absolute_difference_in_changes_between_members_as_percent_of_their_mean_size": 16.4}}}, {"quantity": "the work of separation, in J/m²", "methods_and_checks": ["DFT at 0 K in the DFT code, on the lowest form that a search with potentials found, but for any that was set aside. r²SCAN relaxed it, and PBEsol and RPBE are single points, scaled to their own bulk volumes. The boundary has the crystal's own composition. The parted faces keep the boundary's repeat, with no larger reconstruction, and may keep part of the boundary. A larger repeat or a further search may find a weaker cut. Our energies of conducting compounds' boundaries have no lab check, as we found no usable measurement."], "members": [{"member": "17.9°, Σ31 (651)[-111] symmetric tilt boundary", "r²SCAN": 2.86, "PBEsol": 3.04, "RPBE": 2.32}, {"member": "21.8°, Σ21 (541)[-111] symmetric tilt boundary", "r²SCAN": 2.87, "PBEsol": 3.06, "RPBE": 2.32}, {"member": "27.8°, Σ13 (431)[-111] symmetric tilt boundary", "r²SCAN": 2.87, "PBEsol": 3.07, "RPBE": 2.33}, {"member": "32.2°, Σ39 (752)[-111] symmetric tilt boundary", "r²SCAN": 2.87, "PBEsol": 3.07, "RPBE": 2.33}, {"member": "38.2°, Σ7 (321)[-111] symmetric tilt boundary", "r²SCAN": 3.21, "PBEsol": 3.4, "RPBE": 2.61}, {"member": "46.8°, Σ19 (532)[-111] symmetric tilt boundary", "r²SCAN": 3.21, "PBEsol": 3.41, "RPBE": 2.61}, {"member": "50.6°, Σ37 (743)[-111] symmetric tilt boundary", "note": "With all its atoms free, the cleaved cell's thin grains or its second boundary changed, and r²SCAN's work of separation was 3.30 J/m². So the half of it around that boundary was held, which can leave the work a few per cent high. The grains are distorted even in their middles (an atom's neighbours lie up to 0.17 Å from their places), so the two boundaries interact. ", "r²SCAN": 3.34, "PBEsol": 3.54, "RPBE": 2.71}, {"member": "60.0°, Σ3 (112)[1-10] symmetric tilt boundary", "r²SCAN": 3.93, "PBEsol": 4.13, "RPBE": 3.22}], "agreement": {"margin": 0.04, "all methods": {"on_each_member's_sign": {"agree": 8, "disagree": 0}, "on_each_pair's_order": {"agree": 21, "disagree": 0, "too_close_to_tell": 7}}, "PBEsol against r²SCAN": {"on_each_member's_sign": {"agree": 8, "disagree": 0}, "on_each_pair's_order": {"agree": 21, "disagree": 0, "too_close_to_tell": 7}, "mean_difference": 0.195, "mean_absolute_difference_as_percent_of_the_mean_size": 6.2, "mean_absolute_difference_in_changes_between_members_as_percent_of_their_mean_size": 2.0}, "RPBE against r²SCAN": {"on_each_member's_sign": {"agree": 8, "disagree": 0}, "on_each_pair's_order": {"agree": 21, "disagree": 0, "too_close_to_tell": 7}, "mean_difference": -0.589, "mean_absolute_difference_as_percent_of_the_mean_size": 18.7, "mean_absolute_difference_in_changes_between_members_as_percent_of_their_mean_size": 16.7}}}, {"quantity": "the excess volume, in Å³/Å²", "methods_and_checks": ["DFT at 0 K in the DFT code, on the lowest form that a search with potentials found, but for any that was set aside. r²SCAN relaxed it, and PBEsol and RPBE are single points, scaled to their own bulk volumes. The boundary has the crystal's own composition. The parted faces keep the boundary's repeat, with no larger reconstruction, and may keep part of the boundary. A larger repeat or a further search may find a weaker cut. Our energies of conducting compounds' boundaries have no lab check, as we found no usable measurement."], "members": [{"member": "17.9°, Σ31 (651)[-111] symmetric tilt boundary", "r²SCAN": 0.33}, {"member": "21.8°, Σ21 (541)[-111] symmetric tilt boundary", "r²SCAN": 0.34}, {"member": "27.8°, Σ13 (431)[-111] symmetric tilt boundary", "r²SCAN": 0.35}, {"member": "32.2°, Σ39 (752)[-111] symmetric tilt boundary", "r²SCAN": 0.37}, {"member": "38.2°, Σ7 (321)[-111] symmetric tilt boundary", "r²SCAN": 0.37}, {"member": "46.8°, Σ19 (532)[-111] symmetric tilt boundary", "r²SCAN": 0.33}, {"member": "50.6°, Σ37 (743)[-111] symmetric tilt boundary", "note": "With all its atoms free, the cleaved cell's thin grains or its second boundary changed, and r²SCAN's work of separation was 3.30 J/m². So the half of it around that boundary was held, which can leave the work a few per cent high. The grains are distorted even in their middles (an atom's neighbours lie up to 0.17 Å from their places), so the two boundaries interact. ", "r²SCAN": 0.29}, {"member": "60.0°, Σ3 (112)[1-10] symmetric tilt boundary", "r²SCAN": 0.18}]}]}